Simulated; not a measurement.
{"series": "Ordered monolayers: R = 1H,1H,2H,2H-perfluorohexyl; bare Cu(111); 3.04 molecules per nm²", "what_changes": "the head", "about": "These values are gathered from the members' own records, and the series may have further members that aren't given here. A pair of members is compared in the methods that have both. The methods disagree on it if two put it in opposite orders, each by more than any stated margin, and it's otherwise too close to tell if one is within that margin. Signs are counted likewise. A percentage is null where the mean size is within the margin. Agreement between methods doesn't show that they're right.", "quantities": [{"quantity": "the energy of the equation, per molecule, in eV", "methods_and_checks": ["Plane-wave PAW DFT in VASP 6.6.1, at 0 K with no vibrations. rev-vdW-DF2 relaxed the structures, and r²SCAN+rVV10, optB88-vdW and BEEF-vdW are single points on those. These calculations missed our marks against measured monolayers, as their changes of work function are off by 69 to 87%, mostly too negative, and their energies are unchecked. A second, harder search of 55 random layers found a packing over 0.1 eV lower for 3 of them, by up to 0.3 eV (16%). It moved their changes of work function, which depend strongly on the packing, by about 0.14 eV (12%) on average, and by up to 1.6 eV."], "members": [{"member": "R–COOH → RCOO* + ½ H₂", "rev-vdW-DF2": -1.0, "r²SCAN+rVV10": -1.32, "optB88-vdW": -1.36, "BEEF-vdW": -0.86}, {"member": "R–PO(OH)₂ → RPO₃H* + ½ H₂", "rev-vdW-DF2": -1.63, "r²SCAN+rVV10": -2.01, "optB88-vdW": -2.02, "BEEF-vdW": -1.36}, {"member": "R–SH → RS* + ½ H₂", "rev-vdW-DF2": -1.57, "r²SCAN+rVV10": -1.9, "optB88-vdW": -1.83, "BEEF-vdW": -1.28}], "agreement": {"margin": 0.1, "all methods": {"on_each_member's_sign": {"agree": 3, "disagree": 0}, "on_each_pair's_order": {"agree": 2, "disagree": 0, "too_close_to_tell": 1}}, "r²SCAN+rVV10 against rev-vdW-DF2": {"on_each_member's_sign": {"agree": 3, "disagree": 0}, "on_each_pair's_order": {"agree": 2, "disagree": 0, "too_close_to_tell": 1}, "mean_difference": -0.343, "mean_absolute_difference_as_percent_of_the_mean_size": 24.5, "mean_absolute_difference_in_changes_between_members_as_percent_of_their_mean_size": 9.5}, "optB88-vdW against rev-vdW-DF2": {"on_each_member's_sign": {"agree": 3, "disagree": 0}, "on_each_pair's_order": {"agree": 2, "disagree": 0, "too_close_to_tell": 1}, "mean_difference": -0.337, "mean_absolute_difference_as_percent_of_the_mean_size": 24.0, "mean_absolute_difference_in_changes_between_members_as_percent_of_their_mean_size": 20.6}, "BEEF-vdW against rev-vdW-DF2": {"on_each_member's_sign": {"agree": 3, "disagree": 0}, "on_each_pair's_order": {"agree": 2, "disagree": 0, "too_close_to_tell": 1}, "mean_difference": 0.233, "mean_absolute_difference_as_percent_of_the_mean_size": 16.7, "mean_absolute_difference_in_changes_between_members_as_percent_of_their_mean_size": 23.8}}}, {"quantity": "the change of work function, in eV", "methods_and_checks": ["Plane-wave PAW DFT in VASP 6.6.1, at 0 K with no vibrations. rev-vdW-DF2 relaxed the structures, and r²SCAN+rVV10, optB88-vdW and BEEF-vdW are single points on those. These calculations missed our marks against measured monolayers, as their changes of work function are off by 69 to 87%, mostly too negative, and their energies are unchecked. A second, harder search of 55 random layers found a packing over 0.1 eV lower for 3 of them, by up to 0.3 eV (16%). It moved their changes of work function, which depend strongly on the packing, by about 0.14 eV (12%) on average, and by up to 1.6 eV."], "members": [{"member": "R–COOH → RCOO* + ½ H₂", "rev-vdW-DF2": 0.03, "r²SCAN+rVV10": -0.02, "optB88-vdW": 0.09, "BEEF-vdW": 0.19}, {"member": "R–PO(OH)₂ → RPO₃H* + ½ H₂", "rev-vdW-DF2": 0.38, "r²SCAN+rVV10": 0.34, "optB88-vdW": 0.42, "BEEF-vdW": 0.54}, {"member": "R–SH → RS* + ½ H₂", "rev-vdW-DF2": 0.0, "r²SCAN+rVV10": -0.02, "optB88-vdW": 0.03, "BEEF-vdW": 0.14}], "agreement": {"margin": 0.3, "all methods": {"on_each_member's_sign": {"agree": 1, "disagree": 0, "too_close_to_tell": 2}, "on_each_pair's_order": {"agree": 2, "disagree": 0, "too_close_to_tell": 1}}, "r²SCAN+rVV10 against rev-vdW-DF2": {"on_each_member's_sign": {"agree": 1, "disagree": 0, "too_close_to_tell": 2}, "on_each_pair's_order": {"agree": 2, "disagree": 0, "too_close_to_tell": 1}, "mean_difference": -0.0367, "mean_absolute_difference_as_percent_of_the_mean_size": null, "mean_absolute_difference_in_changes_between_members_as_percent_of_their_mean_size": null}, "optB88-vdW against rev-vdW-DF2": {"on_each_member's_sign": {"agree": 1, "disagree": 0, "too_close_to_tell": 2}, "on_each_pair's_order": {"agree": 2, "disagree": 0, "too_close_to_tell": 1}, "mean_difference": 0.0433, "mean_absolute_difference_as_percent_of_the_mean_size": null, "mean_absolute_difference_in_changes_between_members_as_percent_of_their_mean_size": null}, "BEEF-vdW against rev-vdW-DF2": {"on_each_member's_sign": {"agree": 1, "disagree": 0, "too_close_to_tell": 2}, "on_each_pair's_order": {"agree": 2, "disagree": 0, "too_close_to_tell": 1}, "mean_difference": 0.153, "mean_absolute_difference_as_percent_of_the_mean_size": null, "mean_absolute_difference_in_changes_between_members_as_percent_of_their_mean_size": null}}}]}